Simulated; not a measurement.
{"material": "R-3m RbLuO₂(0001) on Fddd Ag₂SeO₄(001)", "family": "junctions of semiconductors and insulators", "design": {"substrate": "Ag2SeO4", "film": "RbLuO2", "fit": 1}, "method": "One abrupt interface between two stoichiometric slabs in vacuum, at 0 K, with the film strained to the substrate. Indices are on the axes of each space group's standard setting. Each crystal was relaxed beforehand in r²SCAN+rVV10 in VASP. The learned potential PET-MAD ranked its faces and endings, and with D3 chose the arrangement, and but for magnetic metals and some other magnets set the film's thinning and inner displacements and each slab's far face, which DFT holds as they are. r²SCAN+rVV10 in our DFT code (PAW, 480 eV, dipole correction) relaxed up to 6 Å on each side of the interface, and the same atoms of each slab alone, for up to three pairs of endings. The values are those of the pair with the highest work of separation less the cost of its two cuts, which is the potential's less what the bare slabs gain in DFT. Band edges are those of the unstrained bulk crystals in HSE06, plus any spin–orbit shift from r²SCAN in VASP, lined up by the atoms' potentials in each slab's middle, and followed to the interface along any field there.", "check_against_measurements": {"summary": "The valence offsets were compared with published measurements on 103 pairs, whatever face was measured, and the conduction offsets on 40, many of them derived from measured gaps. They were 0.91 and 0.93 eV off (root mean square). Half of the valence offsets were within 0.38 eV, but 19 missed by over 1 eV, and the worst by 3.9 eV. Sorted afterwards, those with a face that is said to be made neutral by a partly filled plane, or with a warning of a field, did no better than predicting no change, and those with a gap of over 6 eV were about 1.2 eV off. The work and the dipole are unchecked. About a fifth of the library was added after this comparison: most of its magnets, ordered alloys and semimetals, every crystal of over 24 atoms, and those with Pr, Nd or a noble gas.", "properties": {"valence offset": {"bar": "missed, with a mean error in a change of 0.92 eV, against a bar of 0.35 and 1.76 for predicting no change", "least_change_taken_as_resolved": "0.95 eV"}, "conduction offset": {"bar": "missed, with a mean error in a change of 0.70 eV, against a bar of 0.35 and 1.42 for predicting no change", "least_change_taken_as_resolved": "0.95 eV"}}}, "known_limit": "Where our DFT code holds a lanthanide's 4f shell in the core, it uses pslibrary's PAW files with an added f projector. That projector was set by agreement with VASP, so a repeat in VASP isn't wholly independent. Our DFT code often warns that a k-mesh, which is shifted off Γ, lacks the crystal's symmetry. For 107 bulk crystals with that warning, the HSE06 gaps were within 0.1 eV of VASP's. Its effect on the slabs is untested.", "warnings": ["The 4f electrons of Lu are held in the core, as for a trivalent atom, by pslibrary's PAW files with an added f projector that was set by agreement with VASP.", "Nothing tests how far the two crystals would react in time, or whether this interface could be grown. Other faces, endings or oxygen contents can give very different values."], "caution": "Some of these results are doubtful; see the notes after them.", "substrate": {"formula": "Ag2SeO4", "space_group": "Fddd", "lattice_lengths_A": [5.957, 10.39, 12.924], "face": "(001)", "cells_in_the_ending": 1, "outer_planes_before_relaxing": "O₂, Ag₂Se at 1.0 Å, O₂ at 1.9 Å", "on_the_relaxed_bare_face": "each element's outermost atom lies at a depth of 0.0 Å for O, 0.9 Å for Se and 1.0 Å for Ag", "hse06_gap_eV": 2.03, "r2scan_rvv10_gap_without_spin_orbit_coupling_eV": 0.72, "spin_orbit_coupling_included": true, "bare_ionisation_energy_eV": 7.25, "bare_electron_affinity_eV": 5.22}, "film": {"formula": "RbLuO2", "space_group": "R-3m", "lattice_lengths_A": [3.366, 3.366, 19.334], "face": "(0001)", "cells_in_the_ending": 2, "outer_planes_before_relaxing": "Rb, O₂ at 2.1 Å", "on_the_relaxed_bare_face": "each element's outermost atom lies at a depth of 0.0 Å for Rb, 1.8 Å for O and 2.8 Å for Lu", "note": "The lattice lengths are the unstrained crystal's, and the bare levels the strained film's.", "hse06_gap_eV": 5.17, "r2scan_rvv10_gap_without_spin_orbit_coupling_eV": 4.17, "spin_orbit_coupling_included": true, "bare_ionisation_energy_eV": 2.23, "bare_electron_affinity_eV": -2.94}, "fit": "6 cells of RbLuO₂(0001) on 2 of Ag₂SeO₄(001), with [1-100] along [110], in 61.9 Å² and 170 atoms; the film is strained by +2.9% and +2.2% in the plane and −1.2% along its normal", "values": {"valence_offset_eV": 0.88, "conduction_offset_eV": 4.01, "work_of_separation_J_per_m2": 0.5, "shortest_distance_across_A": 2.97, "interface_dipole_eV": -4.14, "alignment": "staggered (type II), with the lower conduction edge in Ag₂SeO₄ and the higher valence edge in RbLuO₂"}, "standard_errors": {"valence_offset_eV": 0.2, "conduction_offset_eV": 0.2, "interface_dipole_eV": 0.2}, "definitions": {"valence_offset_eV": "The film's valence edge less the substrate's.", "conduction_offset_eV": "The film's conduction edge less the substrate's.", "work_of_separation_J_per_m2": "The energy to part the interface into two relaxed slabs, with the film still strained.", "shortest_distance_across_A": "The shortest distance between an atom of the substrate and one of the film.", "interface_dipole_eV": "How far joining raises the film's levels against the substrate's, from where a common vacuum level puts them.", "standard_errors": "Rough allowances for tied endings, a field in a slab, charge in r²SCAN's bands or a semimetal's gap on the k-mesh. They aren't statistical, and leave out the method's own error."}, "search": ["the learned potential PET-MAD, with D3's dispersion, relaxed 32 placings, and has a work of separation of 0.83 J/m² for this one", "Ag₂SeO₄ ends, before relaxing and in one cell of its face, in O₂, Ag₂Se at 1.0 Å, O₂ at 1.9 Å", "RbLuO₂(0001) is made neutral by a partly filled outer plane, and ends, before relaxing and in 2 cells of its face, in Rb, O₂ at 2.1 Å"], "other_endings": [], "bonding": "shortest distance across 2.97 Å (Rb–O, the film's atom first); contacts within 1.17 times their covalent radii and 0.7 Å of both atoms' shortest: Rb–O 8.1 per nm² at 2.97–3.18 Å, Rb–Se 1.6 per nm² at 3.57 Å", "structure": {"cell_A": [[2.979, 5.195, 0.0], [-8.936, 5.195, 0.0], [0.0, 0.0, 56.0]], "symbols": "O O Ag Ag Se O O O O Ag Ag Se O O O O Ag Ag Se O O O O Ag Ag Se O O O O Ag Ag Se O O O O Ag Ag Se O O O O Ag Ag Se O O O O Ag Ag Se O O O O Ag Ag Se O O O O Ag Ag Se O O O O Ag Ag Se O O O O Ag Ag Se O O O O Ag Ag Se O O O O Ag Ag Se O O Rb O O Lu Lu O O Rb Rb O O Lu Lu O O Rb Rb O O Lu Lu O O Rb Rb O O Lu Lu O O Rb Rb O O Lu Lu O O Rb Rb O O Lu Lu O O Rb Rb O O Lu Lu O O Rb Rb O O Lu Lu O O Rb Rb O O Lu Lu O O Rb", "substrate_atoms": 98, "positions_from_the_learned_potential_A": [[2.04, 4.18, 6.64], [-8.0, 6.23, 6.64], [0.07, 3.35, 7.63], [-6.03, 7.07, 7.64], [-0.0, 0.01, 7.54], [-3.96, 6.18, 8.48], [-2.0, 4.22, 8.48], [-6.5, 6.81, 9.97], [0.54, 3.59, 9.97], [-1.54, 4.46, 10.83], [-4.42, 5.93, 10.83], [1.49, 2.6, 10.91], [-6.51, 8.79, 11.85], [0.55, 1.6, 11.85], [-0.94, 4.2, 13.17], [-5.02, 6.19, 13.17], [-5.96, 8.5, 14.12], [0.0, 1.89, 14.12], [-5.96, 5.2, 14.12], [-6.89, 6.19, 15.08], [0.94, 4.2, 15.08], [-0.55, 1.6, 16.4], [-5.4, 8.79, 16.4], [1.49, 4.49, 17.35], [-7.45, 5.9, 17.35], [-1.49, 2.6, 17.35], [-0.55, 3.59, 18.31], [-5.4, 6.8, 18.31], [2.04, 4.2, 19.63], [-8.0, 6.19, 19.63], [-0.0, 3.3, 20.59], [-5.96, 7.09, 20.59], [0.0, 0.0, 20.59], [-3.91, 6.19, 21.54], [-2.04, 4.2, 21.54], [-6.51, 6.8, 22.86], [0.55, 3.59, 22.86], [-1.44, 4.46, 23.84], [-4.5, 5.95, 23.84], [-7.44, 7.79, 23.79], [-6.5, 8.81, 24.73], [0.56, 1.6, 24.76], [-0.88, 4.23, 26.46], [-5.36, 6.36, 26.36], [-6.32, 8.69, 27.01], [0.05, 2.03, 26.98], [-6.16, 5.2, 27.24], [-7.32, 5.94, 28.18], [1.06, 4.68, 28.29], [-3.92, 4.18, 6.64], [-2.04, 6.23, 6.64], [-2.9, 8.54, 7.63], [-3.05, 1.87, 7.64], [-2.98, 5.2, 7.54], [-0.98, 0.99, 8.48], [-4.98, 9.42, 8.48], [-0.55, 6.81, 9.97], [-5.42, 3.59, 9.97], [-7.5, 4.46, 10.83], [1.54, 5.93, 10.83], [-4.47, 2.6, 10.91], [-3.53, 3.59, 11.85], [-2.43, 6.8, 11.85], [-6.89, 4.2, 13.17], [0.94, 6.19, 13.17], [-2.98, 3.3, 14.12], [-2.98, 7.09, 14.12], [-0.0, 5.2, 14.12], [-0.94, 6.19, 15.08], [-5.02, 4.2, 15.08], [-3.53, 6.8, 16.4], [-2.43, 3.59, 16.4], [-4.47, 4.49, 17.35], [-1.49, 5.9, 17.35], [-4.47, 7.79, 17.35], [-3.53, 8.79, 18.31], [-2.43, 1.6, 18.31], [-3.91, 4.2, 19.63], [-2.04, 6.19, 19.63], [-2.98, 8.5, 20.59], [-2.98, 1.89, 20.59], [-2.98, 5.2, 20.59], [-0.94, 0.99, 21.54], [-5.02, 9.4, 21.54], [-0.55, 6.8, 22.86], [-5.4, 3.59, 22.86], [-7.41, 4.45, 23.83], [1.47, 5.95, 23.84], [-4.46, 2.6, 23.79], [-3.52, 3.62, 24.73], [-2.42, 6.79, 24.75], [-6.91, 4.04, 26.31], [0.8, 6.44, 26.25], [-3.16, 3.81, 27.0], [-3.08, 6.83, 26.97], [-0.03, 5.43, 27.29], [-1.11, 6.35, 28.16], [-5.05, 4.42, 28.22], [-3.6, 2.98, 49.36], [-2.69, 4.58, 47.41], [0.35, 6.41, 47.5], [-1.68, 6.34, 46.44], [-1.66, 2.9, 46.34], [-3.67, 2.87, 45.24], [-0.66, 4.65, 45.28], [0.31, 6.35, 43.2], [-2.66, 4.62, 43.2], [-1.67, 2.89, 41.1], [-1.67, 6.35, 41.1], [-0.68, 4.62, 40.02], [-3.66, 2.89, 40.02], [0.31, 6.35, 38.93], [-2.67, 4.62, 38.93], [-1.67, 6.35, 36.83], [-1.67, 2.89, 36.83], [-3.65, 2.9, 34.86], [-0.69, 4.59, 34.82], [-2.66, 4.63, 33.61], [0.31, 6.34, 33.7], [-1.66, 6.39, 32.68], [-1.7, 2.83, 32.59], [-3.75, 2.81, 30.58], [-6.58, 4.71, 49.36], [-5.66, 6.31, 47.41], [-2.63, 8.14, 47.5], [-4.66, 8.07, 46.44], [-4.64, 4.64, 46.34], [-6.65, 4.6, 45.24], [-3.64, 6.38, 45.28], [-2.66, 8.09, 43.2], [-5.64, 6.35, 43.2], [-4.65, 4.62, 41.1], [-4.65, 8.08, 41.1], [-3.66, 6.35, 40.02], [-6.64, 4.62, 40.02], [-2.67, 8.09, 38.93], [-5.64, 6.35, 38.93], [-4.65, 8.09, 36.83], [-4.65, 4.62, 36.83], [-6.63, 4.63, 34.87], [-3.67, 6.33, 34.84], [-5.64, 6.37, 33.64], [-2.67, 8.06, 33.72], [-4.64, 8.11, 32.7], [-4.68, 4.57, 32.63], [-6.67, 4.58, 30.71], [-0.62, 1.25, 49.36], [0.29, 2.85, 47.41], [-5.61, 9.87, 47.5], [1.3, 4.61, 46.44], [-7.62, 6.37, 46.34], [-0.69, 1.14, 45.24], [-6.62, 8.11, 45.28], [-5.64, 9.82, 43.2], [0.31, 2.89, 43.2], [-7.63, 6.35, 41.1], [1.31, 4.62, 41.1], [-6.64, 8.09, 40.02], [-0.68, 1.16, 40.02], [-5.64, 9.82, 38.93], [0.31, 2.89, 38.93], [1.31, 4.62, 36.83], [-7.63, 6.35, 36.83], [-0.68, 1.17, 34.86], [-6.65, 8.06, 34.83], [0.32, 2.9, 33.61], [-5.66, 9.8, 33.72], [1.33, 4.66, 32.68], [-7.66, 6.3, 32.62], [-0.71, 1.05, 30.56]], "relaxed_positions_A": [[2.04, 4.18, 6.64], [-8.0, 6.23, 6.64], [0.07, 3.35, 7.63], [-6.03, 7.07, 7.64], [-0.0, 0.01, 7.54], [-3.96, 6.18, 8.48], [-2.0, 4.22, 8.48], [-6.5, 6.81, 9.97], [0.54, 3.59, 9.97], [-1.54, 4.46, 10.83], [-4.42, 5.93, 10.83], [1.49, 2.6, 10.91], [-6.51, 8.79, 11.85], [0.55, 1.6, 11.85], [-0.94, 4.2, 13.17], [-5.02, 6.19, 13.17], [-5.96, 8.5, 14.12], [0.0, 1.89, 14.12], [-5.96, 5.2, 14.12], [-6.89, 6.19, 15.08], [0.94, 4.2, 15.08], [-0.55, 1.6, 16.4], [-5.4, 8.79, 16.4], [1.49, 4.49, 17.35], [-7.45, 5.9, 17.35], [-1.49, 2.6, 17.35], [-0.55, 3.59, 18.31], [-5.4, 6.8, 18.31], [2.04, 4.2, 19.63], [-8.0, 6.19, 19.63], [0.0, 3.3, 20.59], [-5.96, 7.09, 20.59], [0.0, 0.0, 20.59], [-3.91, 6.19, 21.54], [-2.04, 4.2, 21.54], [-6.51, 6.8, 22.86], [0.55, 3.59, 22.86], [-1.42, 4.47, 23.89], [-4.51, 5.94, 23.88], [-7.44, 7.8, 23.8], [-6.51, 8.82, 24.73], [0.56, 1.6, 24.75], [-0.85, 4.24, 26.43], [-5.33, 6.35, 26.33], [-6.24, 8.66, 27.03], [0.04, 2.02, 26.98], [-6.15, 5.19, 27.23], [-7.3, 5.94, 28.16], [1.11, 4.7, 28.23], [-3.92, 4.18, 6.64], [-2.04, 6.23, 6.64], [-2.9, 8.54, 7.63], [-3.05, 1.87, 7.64], [-2.98, 5.2, 7.54], [-0.98, 0.99, 8.48], [-4.98, 9.42, 8.48], [-0.55, 6.81, 9.97], [-5.42, 3.59, 9.97], [-7.5, 4.46, 10.83], [1.54, 5.93, 10.83], [-4.47, 2.6, 10.91], [-3.53, 3.59, 11.85], [-2.43, 6.8, 11.85], [-6.89, 4.2, 13.17], [0.94, 6.19, 13.17], [-2.98, 3.3, 14.12], [-2.98, 7.09, 14.12], [0.0, 5.2, 14.12], [-0.94, 6.19, 15.08], [-5.02, 4.2, 15.08], [-3.53, 6.8, 16.4], [-2.43, 3.59, 16.4], [-4.47, 4.49, 17.35], [-1.49, 5.9, 17.35], [-4.47, 7.79, 17.35], [-3.53, 8.79, 18.31], [-2.43, 1.6, 18.31], [-3.91, 4.2, 19.63], [-2.04, 6.19, 19.63], [-2.98, 8.5, 20.59], [-2.98, 1.89, 20.59], [-2.98, 5.2, 20.59], [-0.94, 0.99, 21.54], [-5.02, 9.4, 21.54], [-0.55, 6.8, 22.86], [-5.4, 3.59, 22.86], [-7.39, 4.46, 23.87], [1.45, 5.93, 23.86], [-4.46, 2.61, 23.8], [-3.53, 3.65, 24.71], [-2.41, 6.79, 24.75], [-6.9, 4.05, 26.27], [0.81, 6.45, 26.19], [-3.13, 3.76, 27.0], [-3.08, 6.88, 27.0], [-0.0, 5.44, 27.24], [-1.07, 6.37, 28.11], [-5.05, 4.38, 28.19], [-3.6, 2.96, 49.37], [-2.68, 4.57, 47.42], [0.35, 6.4, 47.51], [-1.68, 6.32, 46.45], [-1.66, 2.89, 46.35], [-3.66, 2.86, 45.25], [-0.66, 4.63, 45.29], [0.32, 6.34, 43.21], [-2.66, 4.61, 43.21], [-1.67, 2.88, 41.11], [-1.67, 6.34, 41.11], [-0.67, 4.61, 40.03], [-3.65, 2.88, 40.03], [0.32, 6.34, 38.94], [-2.66, 4.61, 38.94], [-1.67, 6.34, 36.84], [-1.67, 2.88, 36.84], [-3.64, 2.9, 34.79], [-0.7, 4.59, 34.73], [-2.66, 4.63, 33.59], [0.31, 6.34, 33.69], [-1.66, 6.39, 32.68], [-1.71, 2.82, 32.58], [-3.75, 2.78, 30.61], [-6.57, 4.7, 49.37], [-5.66, 6.3, 47.42], [-2.62, 8.13, 47.51], [-4.66, 8.06, 46.45], [-4.64, 4.62, 46.35], [-6.64, 4.59, 45.25], [-3.64, 6.36, 45.29], [-2.66, 8.07, 43.21], [-5.64, 6.34, 43.21], [-4.65, 4.61, 41.11], [-4.65, 8.07, 41.11], [-3.65, 6.34, 40.03], [-6.63, 4.61, 40.03], [-2.66, 8.07, 38.94], [-5.64, 6.34, 38.94], [-4.65, 8.07, 36.84], [-4.65, 4.61, 36.84], [-6.63, 4.63, 34.8], [-3.67, 6.31, 34.75], [-5.64, 6.36, 33.61], [-2.67, 8.06, 33.71], [-4.63, 8.11, 32.7], [-4.69, 4.56, 32.61], [-6.69, 4.53, 30.69], [-0.62, 1.23, 49.37], [0.3, 2.83, 47.42], [-5.6, 9.86, 47.51], [1.3, 4.59, 46.45], [-7.62, 6.35, 46.35], [-0.68, 1.13, 45.25], [-6.62, 8.1, 45.29], [-5.64, 9.8, 43.21], [0.32, 2.88, 43.21], [-7.62, 6.34, 41.11], [1.31, 4.61, 41.11], [-6.63, 8.07, 40.03], [-0.67, 1.15, 40.03], [-5.64, 9.8, 38.94], [0.32, 2.88, 38.94], [1.31, 4.61, 36.84], [-7.62, 6.34, 36.84], [-0.67, 1.17, 34.79], [-6.66, 8.05, 34.75], [0.32, 2.89, 33.59], [-5.65, 9.8, 33.71], [1.33, 4.66, 32.68], [-7.66, 6.29, 32.61], [-0.73, 1.02, 30.61]], "largest_force_eV_per_A": 0.016}, "notes_on_the_results": {"warnings": ["In the slab of RbLuO₂, the elements' potentials have shifted from the bulk's by amounts that differ by 0.35 eV, and their mean places its edges.", "Alone, the slab of RbLuO₂ has states deep in its gap, as a face that isn't fully reconstructed does. Its bare levels, the dipole and the work may therefore be far from a real surface's, and so may the line-up where the crystals hardly bond.", "In r²SCAN's narrower gaps the two crystals' bands overlap, so charge that passes between them may make the offsets too small."]}, "run_times": ["structure search with the learned potential PET-MAD and D3 (170 atoms): 528 s on 16 vCPUs (AMD EPYC).", "r²SCAN+rVV10 potentials and edges of a bulk crystal in our DFT code (14 atoms): 7 s on 16 vCPUs (AMD EPYC).", "HSE06 band edges of a bulk crystal in our DFT code (14 atoms): 20 s on 16 vCPUs (AMD EPYC).", "r²SCAN+rVV10 potentials and edges of a bulk crystal in our DFT code (4 atoms): 2 s on 16 vCPUs (AMD EPYC).", "HSE06 band edges of a bulk crystal in our DFT code (4 atoms): 14 s on 16 vCPUs (AMD EPYC).", "r²SCAN+rVV10 relaxation of a slab in our DFT code, 2 runs (72 to 170 atoms): 176 to 4,412 s each on 16 vCPUs (AMD EPYC).", "r²SCAN+rVV10 single point of a slab in our DFT code, 2 runs (72 to 170 atoms): 47 to 2,093 s each on 16 vCPUs (AMD EPYC).", "r²SCAN+rVV10 relaxation of a slab in our DFT code (98 atoms): 120 s on 16 vCPUs (AMD EPYC).", "r²SCAN+rVV10 single point of a slab in our DFT code (98 atoms): 37 s on 16 vCPUs (AMD EPYC)."]}